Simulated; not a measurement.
{"formula": "Nb4PTe4", "space_group": "Pbam", "property": "Bader charges", "method": {"name": "r²SCAN+rVV10, with Bader's analysis of the density", "program": "our DFT code", "known_error": "In our tests on over 100 crystals, our DFT code's and VASP's mean charges of an element differed by 0.01 e in the median, and by about 0.3 e at most, in perchlorates, where our DFT code's match a calculation with all the electrons."}, "notes": ["A Bader charge is not an oxidation state: in a salt it's usually smaller, and in an alloy it also counts how the atoms share the space.", "Our own script averages the atoms' charges, and gives any maximum of the density on a bond between two like atoms of a non-metal or metalloid to those atoms.", "Electrons between the atoms, as in an electride, count as an atom's unless the density has a maximum there.", "The values leave out spin–orbit coupling."], "values": {"mean_charges_e": {"Nb": 1.04, "P": -1.4, "Te": -0.69}, "mean_basin_volumes_Å3": {"Nb": 14.9, "P": 14.7, "Te": 40.0}}, "structure": {"cell": {"a": 10.548, "b": 18.378, "c": 4.843}, "sites": [["Nb", "4g", 0.0631, 0.1163, 0], ["Nb", "4g", 0.2046, 0.9657, 0], ["Nb", "4h", 0.1001, 0.8927, 0.5], ["Nb", "4h", 0.1878, 0.0581, 0.5], ["P", "4e", 0, 0, 0.2499], ["Te", "4g", 0.1749, 0.8129, 0], ["Te", "4g", 0.1678, 0.602, 0], ["Te", "4h", 0.1059, 0.2057, 0.5], ["Te", "4h", 0.1431, 0.437, 0.5]], "relaxed_in": "r²SCAN+rVV10", "starting_structure": "a guess, made by putting other elements into another crystal's structure, and relaxing or resizing it with learned potentials"}, "ground_state": {"method": "r²SCAN+rVV10", "program": "our DFT code", "energy_above_hull_meV_per_atom": 0, "magnetic_order": "none"}, "run_times": {"this_property": ["Our DFT code, r²SCAN+rVV10 single point with Bader charges (36 atoms, 96 k-points): 51 s on 16 vCPUs (AMD EPYC)."]}}